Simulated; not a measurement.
{"series": "Adsorption of SiHMe3 on metals with adsorbed O", "what_changes": "the metal, with its usual cover of O", "about": "These values are gathered from the members' own records, and the series may have further members that aren't given here. A pair of members is compared in the methods that have both. The methods disagree on it if two put it in opposite orders, each by more than any stated margin, and it's otherwise too close to tell if one is within that margin. Signs are counted likewise. A percentage is null where the mean size is within the margin. Agreement between methods doesn't show that they're right.", "quantities": [{"quantity": "adsorption energy, in eV", "methods_and_checks": ["Plane-wave PAW DFT, with one adsorbate in a periodic slab's cell. A learned potential proposed the poses, r²SCAN+rVV10 relaxed the best, and the other functionals took its lowest structure, which they relaxed again on metals and left as it was elsewhere, so another form may be lower in them. Each value is for the lowest structure found in which the adsorbate stays whole, counted from the clean slab and the free adsorbate, and is negative for binding. A member that reacted in every start, or in effect in its lowest structure, is missing. Reactions weren't searched for and no barrier was calculated, so a member with no remark on a lower product may be only metastable too. Members can also differ in their cell, as each one's coverage shows, and unlike surfaces in their slab's thickness and in how fully they're ended."], "members": [{"member": "Mo(110), with half a layer of O in threefold hollows (2×1)", "note": "0.9 per nm²; H bonded to the surface's Mo at 1.99 Å; the search also met a lower product of a reaction, at -1.88 eV in r²SCAN+rVV10; its class is unchecked against measurements", "r²SCAN+rVV10": -0.94, "rev-vdW-DF2": -0.84, "vdW-DF2": -0.65}, {"member": "Ru(0001), with a quarter layer of O in hcp hollows (2×2)", "note": "1.0 per nm²; H bonded to the surface's Ru at 1.74 Å; the search also met a lower product of a reaction, at -2.08 eV in r²SCAN+rVV10; its class is unchecked against measurements", "r²SCAN+rVV10": -1.37, "rev-vdW-DF2": -1.2, "vdW-DF2": -0.95}, {"member": "W(110), with half a layer of O in threefold hollows (2×1)", "note": "0.9 per nm²; H bonded to the surface's W at 1.95 Å; its class is unchecked against measurements", "r²SCAN+rVV10": -0.91, "rev-vdW-DF2": -0.79, "vdW-DF2": -0.62}, {"member": "Ir(111), with a quarter layer of O in fcc hollows (2×2)", "note": "1.0 per nm²; H bonded to the surface's Ir at 1.96 Å; the search also met a lower product of a reaction, at -2.49 eV in r²SCAN+rVV10; its class is unchecked against measurements; its own record has a doubt. ", "r²SCAN+rVV10": -0.71, "rev-vdW-DF2": -0.54, "vdW-DF2": -0.45}], "agreement": {"margin": 0.05, "all methods": {"on_each_member's_sign": {"agree": 4, "disagree": 0}, "on_each_pair's_order": {"agree": 5, "disagree": 0, "too_close_to_tell": 1}}, "rev-vdW-DF2 against r²SCAN+rVV10": {"on_each_member's_sign": {"agree": 4, "disagree": 0}, "on_each_pair's_order": {"agree": 5, "disagree": 0, "too_close_to_tell": 1}, "mean_difference": 0.14, "mean_absolute_difference_as_percent_of_the_mean_size": 14.2, "mean_absolute_difference_in_changes_between_members_as_percent_of_their_mean_size": 12.9}, "vdW-DF2 against r²SCAN+rVV10": {"on_each_member's_sign": {"agree": 4, "disagree": 0}, "on_each_pair's_order": {"agree": 5, "disagree": 0, "too_close_to_tell": 1}, "mean_difference": 0.315, "mean_absolute_difference_as_percent_of_the_mean_size": 32.1, "mean_absolute_difference_in_changes_between_members_as_percent_of_their_mean_size": 23.9}}}]}